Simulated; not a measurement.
{"formula": "Ca5Pt3", "space_group": "I4/mcm", "property": "orbital make-up of the electronic states", "method": {"name": "r²SCAN, with Löwdin's projections of the states", "program": "our DFT code", "known_error": "In our tests on 61 crystals, our DFT code and VASP agreed within 0.05 eV on a centre and 1 point on a share nine times in ten, but another choice of orbitals often changes a share by 10 to 60% of itself, and typically moves a centre by 0.1 eV, or by 0.3 for an early metal's d and 0.7 for a metal's p."}, "notes": ["Our DFT code projects the states on free atoms' orbitals, made orthogonal by Löwdin's method, and our own script averages over energy, so counts and shares are approximate.", "A shell's centre is the mean energy of the middle 80% of its filled states, over all its element's atoms, and its marks are the means around their 10% and 90% points. Its count includes its share of the bonds, so a formally empty shell has one too.", "Energies are from the Fermi level, and states are counted down to −12 eV. A shell may have gaps between its marks, so its centre is a mean and needn't be a level. Weight in a distant band can pull a mark far out, and the centre too.", "Densities of states are of both spins, and are converged to about 5%, except beside narrow peaks and in dips. Those at the Fermi level are averaged over about 0.1 eV, so beside a steep edge they take in its tail.", "The empty d shell of Ca is projected on for the shares, and not for the counts.", "The d shell of Ca is wide enough to take in part of the neighbours' states, so its weight at the Fermi level can be too high.", "These states are calculated without spin–orbit coupling, which would split Pt 5d.", "The remaining notes are on the crystal's structure and ground state.", "A crystal with this formula and space group has been made, but this one began from another, predicted structure, and needn't have the same arrangement of atoms."], "caution": "Some of these results are doubtful; see the notes after them.", "structure": {"cell": {"a": 7.565, "c": 14.104}, "sites": [["Ca", "4c", 0, 0, 0], ["Ca", "16l", 0.1734, 0.6734, 0.1417], ["Pt", "4a", 0, 0, 0.25], ["Pt", "8h", 0.3738, 0.8738, 0]], "relaxed_in": "r²SCAN", "starting_structure": "a guess, made by putting other elements into another crystal's structure, and relaxing or resizing it with learned potentials"}, "values": {"filled_shells": {"Pt 5d": {"electrons_per_atom": 9.5, "centre_eV": -2.93, "lower_mark_eV": -3.9, "upper_mark_eV": -2.2}}, "states_at_the_fermi_level_per_eV_per_atom": 0.4, "mean_states_per_eV_per_atom_in_ranges_from_the_fermi_level": {"−1.5 to 0 eV": 0.33, "−0.3 to 0 eV": 0.49, "0 to 0.3 eV": 0.51, "0 to 1.5 eV": 0.64}, "shares_at_the_fermi_level_percent": {"Ca 3d": 44, "Pt 5d": 10, "the rest": 46}, "states_at_the_fermi_level_per_eV_per_atom_of_its_element": {"Ca 3d": 0.28, "Pt 5d": 0.1}}, "ground_state": {"method": "r²SCAN", "program": "our DFT code", "energy_above_hull_meV_per_atom": 7, "magnetic_order": "none"}, "notes_on_the_results": {"notes": ["Within 1.5 eV of the Fermi level the density of states, per eV and atom and averaged over about 0.1 eV, is highest (1.31) at the upper end of that range. Within 1.5 eV of the Fermi level it is lowest (0.17) at −0.80 eV.", "The rest of the states lies in shells that aren't named, such as most elements' outer s, or in no orbital, as between the atoms. At the Fermi level it is so large that the named shells are a poor description. Most metals' empty p shells aren't projected on, so their neighbours' counts and shares take in part of that weight."]}, "run_times": {"this_property": ["Our DFT code, r²SCAN single point with density of states, 2 runs (16 atoms, 6×6×6 k-mesh, 10×10×10 k-mesh for the density of states): 49 to 74 s each on 16 vCPUs (Intel Xeon).", "Of these, the runs added for the analysis of the shells (methods run: r²SCAN) used 13 vCPU-minutes.", "Of these, the runs added for the analysis of the Fermi level (methods run: r²SCAN) used 20 vCPU-minutes.", "A calculation may also rest on runs that weren't added for it."]}}